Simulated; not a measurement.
{"series": "Wet etching by OH⁻, with 3 further water molecules: MF with three M′H₃ groups, one of which leaves", "what_changes": "the elements M and M′", "about": "These values are gathered from the members' own records, and the series may have further members that aren't given here. A pair of members is compared in the methods that have both. The methods disagree on it if two put it in opposite orders, each by more than any stated margin, and it's otherwise too close to tell if one is within that margin. Signs are counted likewise. A percentage is null where the mean size is within the margin. Agreement between methods doesn't show that they're right.", "quantities": [{"quantity": "the free-energy barrier at 25 °C, in kJ/mol, as the largest rise from the separate reactants, their complex or an intermediate", "methods_and_checks": ["Each cluster is a free molecule, whose name gives the bond that breaks after a dash, or as atoms 1 and 2 of its SMILES, and one step's rate isn't a film's etch rate. The functionals' values are def2-TZVPD single points by PySCF 2.15.1, in SMD water unless another continuum is named, on B3LYP-D4's structures, which a learned potential proposed, and with B3LYP-D4's vibrations. Any CCSD(T) is Psi4 1.11's DLPNO, with MP2's correction to the basis limit and ωB97M-V's solvation. The separate reactants are the cluster alone, and the etchant with its waters, each at 1 mol/L but for water, which is pure. Every method's barrier is along the path whose top is the lowest found by ωB97M-V, though it may start from a minimum beside that path, and every method's highest free energy is on that same path, which needn't be the lowest by the other methods. These calculations missed their check against measurements. ωB97M-V's barriers are 13 kJ/mol (17%) off on average for molecules in water, and order 49 of 53 clearly different pairs rightly, but its differences are about as far off as the measured ones are large. Against films' etch rates it's 27 kJ/mol (30%) off for Si, Ge and their compounds, and 44 (54%) too low for metals' oxides. It orders only 24 of 35 clear pairs of films rightly, and wrongly makes nitride faster than silica in dilute HF, and Ge slower than Si in H₂O₂.", "Water's own path also runs in such a bath, so a barrier above water's doesn't mean that this etchant slows the step."], "members": [{"member": "Si(SiH₃)₂F–SiH₃", "note": "Associative. Its record lists a doubt.", "ωB97M-V": 26.2, "PBE0-D3(BJ)": 24.2, "r²SCAN-D4": 24.0, "LC-ωPBE-D3(BJ)": 41.1, "CCSD(T)": 26.9, "ωB97M-V in C-PCM": 23.8}, {"member": "Si(GeH₃)₂F–GeH₃", "note": "Associative.", "ωB97M-V": 32.7, "PBE0-D3(BJ)": 36.9, "r²SCAN-D4": 29.8, "LC-ωPBE-D3(BJ)": 37.3, "ωB97M-V in C-PCM": 28.5}, {"member": "Ge(SiH₃)₂F–SiH₃", "note": "Associative.", "ωB97M-V": 105.7, "PBE0-D3(BJ)": 105.8, "r²SCAN-D4": 108.3, "LC-ωPBE-D3(BJ)": 122.3, "ωB97M-V in C-PCM": 99.6}, {"member": "Ge(GeH₃)₂F–GeH₃", "note": "Associative.", "ωB97M-V": 93.8, "PBE0-D3(BJ)": 83.5, "r²SCAN-D4": 76.1, "LC-ωPBE-D3(BJ)": 101.5, "ωB97M-V in C-PCM": 85.9}], "agreement": {"margin": 4.0, "all methods": {"on_each_member's_sign": {"agree": 4, "disagree": 0}, "on_each_pair's_order": {"agree": 5, "disagree": 0, "too_close_to_tell": 1}}, "PBE0-D3(BJ) against ωB97M-V": {"on_each_member's_sign": {"agree": 4, "disagree": 0}, "on_each_pair's_order": {"agree": 6, "disagree": 0}, "mean_difference": -2.0, "mean_absolute_difference_as_percent_of_the_mean_size": 6.4, "mean_absolute_difference_in_changes_between_members_as_percent_of_their_mean_size": 15.2}, "r²SCAN-D4 against ωB97M-V": {"on_each_member's_sign": {"agree": 4, "disagree": 0}, "on_each_pair's_order": {"agree": 6, "disagree": 0}, "mean_difference": -5.05, "mean_absolute_difference_as_percent_of_the_mean_size": 9.8, "mean_absolute_difference_in_changes_between_members_as_percent_of_their_mean_size": 20.6}, "LC-ωPBE-D3(BJ) against ωB97M-V": {"on_each_member's_sign": {"agree": 4, "disagree": 0}, "on_each_pair's_order": {"agree": 5, "disagree": 0, "too_close_to_tell": 1}, "mean_difference": 10.9, "mean_absolute_difference_as_percent_of_the_mean_size": 17.0, "mean_absolute_difference_in_changes_between_members_as_percent_of_their_mean_size": 14.4}, "ωB97M-V in C-PCM against ωB97M-V": {"on_each_member's_sign": {"agree": 4, "disagree": 0}, "on_each_pair's_order": {"agree": 6, "disagree": 0}, "mean_difference": -5.15, "mean_absolute_difference_as_percent_of_the_mean_size": 8.0, "mean_absolute_difference_in_changes_between_members_as_percent_of_their_mean_size": 6.1}}}, {"quantity": "the path's highest free energy above the separate reactants at 25 °C, in kJ/mol", "methods_and_checks": ["Each cluster is a free molecule, whose name gives the bond that breaks after a dash, or as atoms 1 and 2 of its SMILES, and one step's rate isn't a film's etch rate. The functionals' values are def2-TZVPD single points by PySCF 2.15.1, in SMD water unless another continuum is named, on B3LYP-D4's structures, which a learned potential proposed, and with B3LYP-D4's vibrations. Any CCSD(T) is Psi4 1.11's DLPNO, with MP2's correction to the basis limit and ωB97M-V's solvation. The separate reactants are the cluster alone, and the etchant with its waters, each at 1 mol/L but for water, which is pure. Every method's barrier is along the path whose top is the lowest found by ωB97M-V, though it may start from a minimum beside that path, and every method's highest free energy is on that same path, which needn't be the lowest by the other methods. These calculations missed their check against measurements. ωB97M-V's barriers are 13 kJ/mol (17%) off on average for molecules in water, and order 49 of 53 clearly different pairs rightly, but its differences are about as far off as the measured ones are large. Against films' etch rates it's 27 kJ/mol (30%) off for Si, Ge and their compounds, and 44 (54%) too low for metals' oxides. It orders only 24 of 35 clear pairs of films rightly, and wrongly makes nitride faster than silica in dilute HF, and Ge slower than Si in H₂O₂.", "Water's own path also runs in such a bath, so a barrier above water's doesn't mean that this etchant slows the step."], "members": [{"member": "Si(SiH₃)₂F–SiH₃", "ωB97M-V": 16.3, "PBE0-D3(BJ)": 22.3, "r²SCAN-D4": 19.1, "LC-ωPBE-D3(BJ)": 33.9, "CCSD(T)": 26.9, "ωB97M-V in C-PCM": 15.7}, {"member": "Si(GeH₃)₂F–GeH₃", "ωB97M-V": 32.7, "PBE0-D3(BJ)": 36.9, "r²SCAN-D4": 29.8, "LC-ωPBE-D3(BJ)": 37.3, "ωB97M-V in C-PCM": 28.5}, {"member": "Ge(SiH₃)₂F–SiH₃", "ωB97M-V": 88.0, "PBE0-D3(BJ)": 98.2, "r²SCAN-D4": 96.3, "LC-ωPBE-D3(BJ)": 107.4, "ωB97M-V in C-PCM": 83.6}, {"member": "Ge(GeH₃)₂F–GeH₃", "ωB97M-V": 83.7, "PBE0-D3(BJ)": 82.9, "r²SCAN-D4": 70.9, "LC-ωPBE-D3(BJ)": 93.8, "ωB97M-V in C-PCM": 72.6}], "agreement": {"margin": 4.0, "all methods": {"on_each_member's_sign": {"agree": 4, "disagree": 0}, "on_each_pair's_order": {"agree": 5, "disagree": 0, "too_close_to_tell": 1}}, "PBE0-D3(BJ) against ωB97M-V": {"on_each_member's_sign": {"agree": 4, "disagree": 0}, "on_each_pair's_order": {"agree": 6, "disagree": 0}, "mean_difference": 4.9, "mean_absolute_difference_as_percent_of_the_mean_size": 9.6, "mean_absolute_difference_in_changes_between_members_as_percent_of_their_mean_size": 13.1}, "r²SCAN-D4 against ωB97M-V": {"on_each_member's_sign": {"agree": 4, "disagree": 0}, "on_each_pair's_order": {"agree": 6, "disagree": 0}, "mean_difference": -1.15, "mean_absolute_difference_as_percent_of_the_mean_size": 12.1, "mean_absolute_difference_in_changes_between_members_as_percent_of_their_mean_size": 25.9}, "LC-ωPBE-D3(BJ) against ωB97M-V": {"on_each_member's_sign": {"agree": 4, "disagree": 0}, "on_each_pair's_order": {"agree": 5, "disagree": 0, "too_close_to_tell": 1}, "mean_difference": 12.9, "mean_absolute_difference_as_percent_of_the_mean_size": 23.4, "mean_absolute_difference_in_changes_between_members_as_percent_of_their_mean_size": 19.5}, "ωB97M-V in C-PCM against ωB97M-V": {"on_each_member's_sign": {"agree": 4, "disagree": 0}, "on_each_pair's_order": {"agree": 6, "disagree": 0}, "mean_difference": -5.08, "mean_absolute_difference_as_percent_of_the_mean_size": 9.2, "mean_absolute_difference_in_changes_between_members_as_percent_of_their_mean_size": 11.9}}}]}